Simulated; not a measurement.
{"series": "On Ir(111) with an adatom, one Ir atom takes 2 Cl and then one PMe₃ after another", "what_changes": "their number", "about": "These values are gathered from the members' own records, and the series may have further members that aren't given here. A pair of members is compared in the methods that have both. The methods disagree on it if two put it in opposite orders, each by more than any stated margin, and it's otherwise too close to tell if one is within that margin. Signs are counted likewise. A percentage is null where the mean size is within the margin. Agreement between methods doesn't show that they're right.", "quantities": [{"quantity": "the energy to take up the last ligand, in eV", "methods_and_checks": ["A model of a step in thermal atomic layer etching. Materials and reagents are varied systematically, so this pair needn't be a known or workable etch. Each value is the energy of its equation's right side less the left, so a large positive one is a very unfavourable step. What isn't in square brackets is a gas. Each gas is the one written molecule, though some would condense or form dimers, as those of Al and Ga do strongly. Plane-wave PAW DFT, with no zero-point terms. Learned potentials proposed the structures, r²SCAN+rVV10 converged them, and any other method is a single point on those. RPBE has no dispersion term, so can put a state that dispersion binds, as it does a large adsorbed molecule, far too high. This sort of step hasn't been checked against measurements on surfaces."], "members": [{"member": "1", "note": "[Ir with 2 Cl] + PMe₃ → [Ir with 2 Cl and 1 PMe₃]. PMe₃ is trimethylphosphine. By a learned potential, the surface with 2 Cl and 1 PMe₃ on its Ir atom is metastable by about 0.7 eV.", "r²SCAN+rVV10": -2.73, "rev-vdW-DF2": -2.43, "RPBE": -1.5}, {"member": "2", "note": "[Ir with 2 Cl and 1 PMe₃] + PMe₃ → [Ir with 2 Cl and 2 PMe₃]. PMe₃ is trimethylphosphine. By a learned potential, the surface with 2 Cl and 1 PMe₃ on its Ir atom is metastable by about 0.7 eV.", "r²SCAN+rVV10": -2.33, "rev-vdW-DF2": -2.03, "RPBE": -0.87}], "agreement": {"margin": 0.03, "all methods but RPBE": {"on_each_member's_sign": {"agree": 2, "disagree": 0}, "on_each_pair's_order": {"agree": 1, "disagree": 0}}, "all methods": {"on_each_member's_sign": {"agree": 2, "disagree": 0}, "on_each_pair's_order": {"agree": 1, "disagree": 0}}, "rev-vdW-DF2 against r²SCAN+rVV10": {"on_each_member's_sign": {"agree": 2, "disagree": 0}, "on_each_pair's_order": {"agree": 1, "disagree": 0}, "mean_difference": 0.3, "mean_absolute_difference_as_percent_of_the_mean_size": 11.9, "mean_absolute_difference_in_changes_between_members_as_percent_of_their_mean_size": 0.0}, "RPBE against r²SCAN+rVV10": {"on_each_member's_sign": {"agree": 2, "disagree": 0}, "on_each_pair's_order": {"agree": 1, "disagree": 0}, "mean_difference": 1.34, "mean_absolute_difference_as_percent_of_the_mean_size": 53.2, "mean_absolute_difference_in_changes_between_members_as_percent_of_their_mean_size": 57.5}}}, {"quantity": "the energy for the atom to leave with its ligands, in eV", "methods_and_checks": ["A model of a step in thermal atomic layer etching. Materials and reagents are varied systematically, so this pair needn't be a known or workable etch. Each value is the energy of its equation's right side less the left, so a large positive one is a very unfavourable step. What isn't in square brackets is a gas. Each gas is the one written molecule, though some would condense or form dimers, as those of Al and Ga do strongly. Plane-wave PAW DFT, with no zero-point terms. Learned potentials proposed the structures, r²SCAN+rVV10 converged them, and any other method is a single point on those. RPBE has no dispersion term, so can put a state that dispersion binds, as it does a large adsorbed molecule, far too high. This sort of step hasn't been checked against measurements on surfaces."], "members": [{"member": "1", "note": "[Ir with 2 Cl and 1 PMe₃] → [flat surface] + IrCl₂(PMe₃). By a learned potential, the surface with 2 Cl and 1 PMe₃ on its Ir atom is metastable by about 0.7 eV.", "r²SCAN+rVV10": 4.18, "rev-vdW-DF2": 3.87, "RPBE": 1.91}, {"member": "2", "note": "[Ir with 2 Cl and 2 PMe₃] → [flat surface] + IrCl₂(PMe₃)₂. By a learned potential, the surface with 2 Cl and 2 PMe₃ on its Ir atom is metastable by about 0.6 eV.", "r²SCAN+rVV10": 4.51, "rev-vdW-DF2": 4.07, "RPBE": 1.42}], "agreement": {"margin": 0.03, "all methods but RPBE": {"on_each_member's_sign": {"agree": 2, "disagree": 0}, "on_each_pair's_order": {"agree": 1, "disagree": 0}}, "all methods": {"on_each_member's_sign": {"agree": 2, "disagree": 0}, "on_each_pair's_order": {"agree": 0, "disagree": 1}}, "rev-vdW-DF2 against r²SCAN+rVV10": {"on_each_member's_sign": {"agree": 2, "disagree": 0}, "on_each_pair's_order": {"agree": 1, "disagree": 0}, "mean_difference": -0.375, "mean_absolute_difference_as_percent_of_the_mean_size": 8.6, "mean_absolute_difference_in_changes_between_members_as_percent_of_their_mean_size": 39.4}, "RPBE against r²SCAN+rVV10": {"on_each_member's_sign": {"agree": 2, "disagree": 0}, "on_each_pair's_order": {"agree": 0, "disagree": 1}, "mean_difference": -2.68, "mean_absolute_difference_as_percent_of_the_mean_size": 61.7, "mean_absolute_difference_in_changes_between_members_as_percent_of_their_mean_size": 248.5}}}, {"quantity": "the energy of the whole removal from this site, in eV", "methods_and_checks": ["A model of a step in thermal atomic layer etching. Materials and reagents are varied systematically, so this pair needn't be a known or workable etch. Each value is the energy of its equation's right side less the left, so a large positive one is a very unfavourable step. What isn't in square brackets is a gas. Each gas is the one written molecule, though some would condense or form dimers, as those of Al and Ga do strongly. Plane-wave PAW DFT, with no zero-point terms. Learned potentials proposed the structures, r²SCAN+rVV10 converged them, and any other method is a single point on those. RPBE has no dispersion term, so can put a state that dispersion binds, as it does a large adsorbed molecule, far too high. This sort of step hasn't been checked against measurements on surfaces."], "members": [{"member": "1", "note": "[surface] + 2 HCl + PMe₃ → [flat surface] + IrCl₂(PMe₃) + H₂.", "r²SCAN+rVV10": -1.47, "rev-vdW-DF2": -1.12, "RPBE": -1.15}, {"member": "2", "note": "[surface] + 2 HCl + 2 PMe₃ → [flat surface] + IrCl₂(PMe₃)₂ + H₂.", "r²SCAN+rVV10": -3.46, "rev-vdW-DF2": -2.96, "RPBE": -2.51}], "agreement": {"margin": 0.03, "all methods but RPBE": {"on_each_member's_sign": {"agree": 2, "disagree": 0}, "on_each_pair's_order": {"agree": 1, "disagree": 0}}, "all methods": {"on_each_member's_sign": {"agree": 2, "disagree": 0}, "on_each_pair's_order": {"agree": 1, "disagree": 0}}, "rev-vdW-DF2 against r²SCAN+rVV10": {"on_each_member's_sign": {"agree": 2, "disagree": 0}, "on_each_pair's_order": {"agree": 1, "disagree": 0}, "mean_difference": 0.425, "mean_absolute_difference_as_percent_of_the_mean_size": 17.2, "mean_absolute_difference_in_changes_between_members_as_percent_of_their_mean_size": 7.5}, "RPBE against r²SCAN+rVV10": {"on_each_member's_sign": {"agree": 2, "disagree": 0}, "on_each_pair's_order": {"agree": 1, "disagree": 0}, "mean_difference": 0.635, "mean_absolute_difference_as_percent_of_the_mean_size": 25.8, "mean_absolute_difference_in_changes_between_members_as_percent_of_their_mean_size": 31.7}}}, {"quantity": "the energy of the whole removal from the bulk crystal, in eV", "methods_and_checks": ["A model of a step in thermal atomic layer etching. Materials and reagents are varied systematically, so this pair needn't be a known or workable etch. Each value is the energy of its equation's right side less the left, so a large positive one is a very unfavourable step. What isn't in square brackets is a gas. Each gas is the one written molecule, though some would condense or form dimers, as those of Al and Ga do strongly. Plane-wave PAW DFT, with no zero-point terms. Learned potentials proposed the structures, r²SCAN+rVV10 converged them, and any other method is a single point on those. RPBE has no dispersion term, so can put a state that dispersion binds, as it does a large adsorbed molecule, far too high. This sort of step hasn't been checked against measurements on surfaces."], "members": [{"member": "1", "note": "[Ir's share of the crystal] + 2 HCl + PMe₃ → IrCl₂(PMe₃) + H₂.", "r²SCAN+rVV10": 0.67, "rev-vdW-DF2": 0.86, "RPBE": 0.64}, {"member": "2", "note": "[Ir's share of the crystal] + 2 HCl + 2 PMe₃ → IrCl₂(PMe₃)₂ + H₂.", "r²SCAN+rVV10": -1.33, "rev-vdW-DF2": -0.97, "RPBE": -0.72}], "agreement": {"margin": 0.03, "all methods but RPBE": {"on_each_member's_sign": {"agree": 2, "disagree": 0}, "on_each_pair's_order": {"agree": 1, "disagree": 0}}, "all methods": {"on_each_member's_sign": {"agree": 2, "disagree": 0}, "on_each_pair's_order": {"agree": 1, "disagree": 0}}, "rev-vdW-DF2 against r²SCAN+rVV10": {"on_each_member's_sign": {"agree": 2, "disagree": 0}, "on_each_pair's_order": {"agree": 1, "disagree": 0}, "mean_difference": 0.275, "mean_absolute_difference_as_percent_of_the_mean_size": 27.5, "mean_absolute_difference_in_changes_between_members_as_percent_of_their_mean_size": 8.5}, "RPBE against r²SCAN+rVV10": {"on_each_member's_sign": {"agree": 2, "disagree": 0}, "on_each_pair's_order": {"agree": 1, "disagree": 0}, "mean_difference": 0.29, "mean_absolute_difference_as_percent_of_the_mean_size": 32.0, "mean_absolute_difference_in_changes_between_members_as_percent_of_their_mean_size": 32.0}}}]}